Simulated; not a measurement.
{"formula": "Y3HfRu4", "space_group": "R-3m", "property": "plasma frequency and Fermi velocity", "method": {"name": "r²SCAN", "program": "The DFT code and BoltzTraP2 26.3.1", "known_error": "In our tests on 28 metals, its plasma frequencies missed the measured ones by 13% in the median and were mostly too high, most of all in the magnets Fe and FeSn, at 1.7 and 2.6 times the measured."}, "notes": ["BoltzTraP2 interpolated the bands from 1030 irreducible k-points. The sums over the Fermi surface are at 300 K, without spin–orbit coupling. The plasma frequency is Drude's, unscreened. All electrons are taken to have one mean free path λ, which isn't calculated. Correlations that make electrons heavier are left out."], "structure": {"cell": {"a": 4.725, "c": 23.246}, "sites": [["Y", "3a", 0, 0, 0], ["Y", "6c", 0, 0, 0.2491], ["Hf", "3b", 0, 0, 0.5], ["Ru", "6c", 0, 0, 0.1287], ["Ru", "6c", 0, 0, 0.3796]], "relaxed_in": "r²SCAN", "starting_structure": "a guess, made by putting other elements into a known structure and scaling its cell"}, "values": {"plasma_frequency_eV": 5.8, "rms_fermi_velocity_1e5_m_per_s": 6.88, "resistivity_times_mean_free_path_1e-16_ohm_m2": 10.4, "lowest_plasma_frequency_eV": 5.71, "highest_plasma_frequency_eV": 5.97, "resistivity_times_mean_free_path_along_best_axis_1e-16_ohm_m2": 9.9, "resistivity_times_mean_free_path_along_worst_axis_1e-16_ohm_m2": 10.7}, "ground_state": {"method": "r²SCAN", "program": "dft", "energy_above_hull_meV_per_atom": 40, "magnetic_order": "none"}, "notes_on_the_results": {"notes": ["The plasma frequency is 5.71 eV in the ab plane and 5.97 along c, with a root mean square of 5.80. On their own k-mesh, these sums have 0.51 states per eV and atom at the Fermi level.", "The resistivity times λ is 10.7 × 10⁻¹⁶ Ω m² in the ab plane and 9.90 along c, with a harmonic mean of 10.4."]}, "run_times": {"this_property": ["r²SCAN single point with band energies, 2 runs (8 atoms, 338 k-points): 14 s (bands at 58 k-points) and 17 s (bands at 144 k-points) on 4 vCPUs.", "r²SCAN single point with band energies, 5 runs (8 atoms, 338 k-points): from 11 s (bands at 320 k-points) to 24 s (bands at 1,030 k-points) on 16 vCPUs, summing to 76 s.", "BoltzTraP2, band interpolation and Boltzmann transport, 4 runs (8 atoms, 5 bands): from 6 s (58 irreducible k-points) to 11 s (1,030 irreducible k-points) on 4 vCPUs, summing to 32 s.", "Together these used 24 vCPU-minutes."]}}